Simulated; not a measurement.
{"formula": "LaCmPo6", "space_group": "Amm2", "property": "orbital make-up of the electronic states", "method": {"name": "r²SCAN+rVV10, with Löwdin's projections of the states", "program": "our DFT code", "known_error": "In our tests on 61 crystals, our DFT code and VASP agreed within 0.05 eV on a centre and 1 point on a share nine times in ten, but another choice of orbitals often changes a share by 10 to 60% of itself, and typically moves a centre by 0.1 eV, or by 0.3 for an early metal's d and 0.7 for a metal's p."}, "notes": ["Our DFT code projects the states on free atoms' orbitals, made orthogonal by Löwdin's method, and our own script averages over energy, so counts and shares are approximate.", "A shell's centre is the mean energy of the middle 80% of its filled states, over all its element's atoms, and its marks are the means around their 10% and 90% points. Its count includes its share of the bonds, so a formally empty shell has one too.", "Energies are from the Fermi level, and states are counted down to −12 eV, or −17 for La 5d, Cm 6d and Po 6p. A shell may have gaps between its marks, so its centre is a mean and needn't be a level. Weight in a distant band can pull a mark far out, and the centre too.", "In reality the 5f states of Cm are much changed by spin–orbit coupling and by correlation, which are left out, so their figures are only a rough guide.", "Densities of states are of both spins, and are converged to about 5%, except beside narrow peaks and in dips. Those at the Fermi level are averaged over about 0.1 eV, so beside a steep edge they take in its tail.", "The rest of the states lies in shells that aren't named, such as most elements' outer s, or in no orbital, as between the atoms. Most metals' empty p shells aren't projected on, so their neighbours' counts and shares take in part of that weight.", "The d shells of La and Cm are wide enough to take in part of the neighbours' states, so their weight in the filled states and at the Fermi level can be too high.", "The f shell of La is empty in the free atom, so its count is mixed in from other states, and its weight in the filled states and at the Fermi level depends much on the projection.", "These states are calculated without spin–orbit coupling, which would split Po 6p.", "The remaining notes are on the crystal's structure and ground state.", "Nearly all the compounds of Cm and Po from which the hull is built are copies of like elements' compounds, so a missing competing phase is likelier than usual."], "caution": "The crystal's structure or ground state is in some doubt; see the notes after the results.", "values": {"filled_shells": {"La 5d": {"electrons_per_atom": 2.0, "centre_eV": -2.28, "lower_mark_eV": -8.8, "upper_mark_eV": -0.9}, "La 4f": {"electrons_per_atom": 0.2, "centre_eV": -1.22, "lower_mark_eV": -2.8, "upper_mark_eV": -0.3}, "Cm 6d": {"electrons_per_atom": 2.0, "centre_eV": -2.77, "lower_mark_eV": -10.8, "upper_mark_eV": -0.9}, "Cm 5f": {"electrons_per_atom": 7.1, "centre_eV": -3.68, "lower_mark_eV": -3.8, "upper_mark_eV": -3.4}, "Po 6p": {"electrons_per_atom": 4.2, "centre_eV": -2.45, "lower_mark_eV": -4.7, "upper_mark_eV": -0.7}}, "states_at_the_fermi_level_per_eV_per_atom": 0.24, "mean_states_per_eV_per_atom_in_ranges_from_the_fermi_level": {"−1.5 to 0 eV": 0.78, "−0.3 to 0 eV": 0.36, "0 to 0.3 eV": 0.23, "0 to 1.5 eV": 0.24}, "shares_at_the_fermi_level_percent": {"Po 6p": 85, "Cm 6d": 2, "Cm 5f": 2, "La 5d": 2, "La 4f": 2, "the rest": 6}, "states_at_the_fermi_level_per_eV_per_atom_of_its_element": {"La 5d": 0.045, "La 4f": 0.035, "Cm 6d": 0.047, "Cm 5f": 0.047, "Po 6p": 0.27}}, "structure": {"cell": {"a": 4.552, "b": 4.541, "c": 26.837}, "sites": [["La", "2a", 0, 0, 0], ["Cm", "2b", 0.5, 0, 0.3391], ["Po", "2a", 0, 0, 0.2424], ["Po", "2a", 0, 0, 0.5994], ["Po", "2a", 0, 0, 0.8728], ["Po", "2b", 0.5, 0, 0.0995], ["Po", "2b", 0.5, 0, 0.4631], ["Po", "2b", 0.5, 0, 0.7426]], "relaxed_in": "r²SCAN+rVV10", "starting_structure": "a guess, made by putting other elements into another crystal's structure, with its cell estimated from like compounds, by learned potentials and a fit to DFT's volumes"}, "ground_state": {"method": "r²SCAN+rVV10", "program": "our DFT code", "energy_above_hull_meV_per_atom": 2, "magnetic_order": "antiferromagnetic", "kind_of_order_is_decided_in_this_method": false}, "notes_on_the_results": {"notes": ["Within 1.5 eV of the Fermi level the density of states, per eV and atom and averaged over about 0.1 eV, is highest (1.28) at −1.25 eV. Within 1.5 eV of the Fermi level it is lowest (0.16) at +0.85 eV.", "The remaining notes are on the crystal's structure and ground state.", "The magnetic order is undecided, since the lowest states are too close to rank with confidence.", "r²SCAN+rVV10 can choose the wrong magnetic order in a metal."]}, "run_times": {"this_property": ["Our DFT code, r²SCAN+rVV10 single point with density of states (16 atoms, 96 k-points, 600-point k-mesh for the density of states, spin-polarised): 14 min on 16 vCPUs (AMD EPYC)."]}}